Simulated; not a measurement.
{"property": "structure and energy of a dislocation's core", "host": "BP", "host_structure": "zinc-blende", "dislocation": "perfect 60° dislocation", "burgers_vector": "1/2⟨110⟩, 3.21 Å long", "line": "⟨110⟩", "glide_plane": "{111}", "form": "another bonding, which relaxed from the start 'shuffle set, reconstructed', split or spread over 6 Å", "series": "The perfect 60° dislocation by host and by form, and the dislocations of BP.", "cell": "A periodic cell of 288 atoms, 6.4 Å long along the line, has two straight dislocations of opposite sign. Each lies 14 Å from the nearest other, and the cell was strained to cancel its mean stress, except along the line. They were begun undissociated, and the cell is too small for widely split partials. The two cores are chemically unlike, and can carry opposite charges, which shifts each one's electrostatic potential.", "method": "Plane-wave PAW DFT, at 0 K, with no vibrations or spin–orbit coupling. Every run has a cutoff of 330 eV (the middle of its fade, and below the program's default for many elements) and Gaussian smearing of 0.01 eV. r²SCAN relaxed the structures, at its own lattice. The values in HSE06 and a dielectric-dependent r²SCAN hybrid (11.4% exact exchange, which is 1/ε∞ in r²SCAN) are single points on those. Each supercell's energy follows the DFT code's search for lower electronic states, magnetic ones included. Forces are under 0.005 eV/Å on a 1×1×2 k-mesh that is shifted by a quarter step. The final energies and bands are on Γ-centred meshes, of 1×1×6 in r²SCAN, and 1×1×4 in HSE06 and the dielectric-dependent r²SCAN hybrid.", "search": "Classical potentials, fitted to other crystals of this sort or to this one, relaxed 9527 starts from elasticity, some after heating. DFT relaxed 4 of their low or well-known forms. The learned potential PET-MAD then relaxed 320 random leaps from the lowest, and DFT relaxed 2 of its other forms. Only neutral, stoichiometric cells of this period were tried.", "definition": "Energies are for each Å of one dislocation, as the mean of the two. The excess is over the same atoms in the perfect crystal, and depends on this cell. The core's energy is that less the array's anisotropic elastic energy, such that a lone dipole of width d along x has 2 E_core + 2 K ln(d/b). So it depends on the choice of b as the core's radius. The excess volume is the cell's over the crystal's for the same atoms, at the crystal's length along the line. Forms are compared by the core's energy, with r²SCAN's elastic energies in every method.", "known_errors": "This kind of calculation missed its check against measurements. Only 4 of 11 HSE06 level depths were within a factor of 1.5 (median error 61%), and those of partials in CdTe, ZnSe and GaN, which charge each other in these cells, were 680–850% too deep. r²SCAN matched 9 of 11 imaged forms, no better than guessing, missing AlN's edge and GaN's mixed core. Two spacings in CdTe were 1% and 11% too wide. Energies and bond lengths are unchecked. For the lowest forms of 12 partials and Lomer dislocations, a cell with 1.8 times the atoms changed the core's energy by 0.005 eV/Å (2%) on average, and the array's HSE06 gap by 0.05 eV (5%). Split and metallic cores can change several times as much. In 19 random cases, twice as many leaps from another seed found a lower form twice, by up to 0.015 eV/Å (4%), and once missed the first search's, by 0.07 eV/Å (12%). In 58 tests of r²SCAN, PBEsol and RPBE on small cells, these settings gave forces within 0.5% of those at 600 eV with the default cores.", "doubts": ["Some of these results are doubtful; see the notes after them."], "excess_energy_eV_per_ang": {"r²SCAN": 2.3, "HSE06": 2.35, "dielectric-dependent r²SCAN hybrid": 2.37}, "agreement": "They span 0.070 eV/Å, or 3% of their mean size.", "in_r²SCAN": {"core_energy_eV_per_ang": 0.932, "elastic_energy_eV_per_ang": 1.368, "prefactor_K_eV_per_ang": 0.971, "excess_volume_ang3_per_ang": 2.6, "crystal": {"lattice_ang": {"a": 4.536}, "stiffness_GPa": {"C11": 362, "C12": 73, "C44": 198}}}, "forms": {"energy_over_r²SCAN's_lowest_form_eV_per_ang": {"glide set, with a 5/7 ring and a single period (rings as seen along the line)": {"r²SCAN": 0.0, "HSE06": 0.0, "dielectric-dependent r²SCAN hybrid": 0.0}, "another bonding, which relaxed from the start 'shuffle set, reconstructed', split or spread over 6 Å": {"r²SCAN": 0.236, "HSE06": 0.249, "dielectric-dependent r²SCAN hybrid": 0.247}, "another bonding, which relaxed from the start 'shuffle set, with a fivefold column'": {"r²SCAN": 0.341, "HSE06": 0.383, "dielectric-dependent r²SCAN hybrid": 0.361}}, "agreement": "No method puts another form more than 0.005 eV/Å below r²SCAN's lowest.", "caution": "Some of these results are doubtful; see the notes after them.", "starts_that_gave_no_form_of_their_own": {"glide set, with a 5/7 ring and its core atoms paired along the line": "It became like the form: glide set, with a 5/7 ring and a single period (rings as seen along the line)."}, "notes_on_the_results": {"caution": ["The forms' two cores ended from 14 to 18 Å apart along x. The elastic term makes up for that only roughly: one 60° core of Si differed by 0.06 eV/Å (18%) between 17 and 21 Å."]}}, "Kohn_Sham_levels": {"about": "In eV above the perfect crystal's valence edge, as the potential at the atoms farthest from the cores places it, and at the mesh's k-points. They include the shifts from the array's strain. Where has_gap is false, bands overlap or are partly filled. bands has up to four filled and four empty ones that reach into the gap (in a magnetic cell each is one spin's), each as its lowest and highest level, its filling, and at its end nearest mid-gap its shares within 2.3 bonds of the P core and the B core (where an even spread gives 0.11).", "r²SCAN": {"crystal's_gap": 1.42, "highest_filled_level": 0.68, "lowest_empty_level": 0.72, "has_gap": false, "sum_of_the_moments'_sizes_muB": 1.54}, "HSE06": {"crystal's_gap": 1.96, "highest_filled_level": 0.95, "lowest_empty_level": 0.95, "has_gap": false, "sum_of_the_moments'_sizes_muB": 1.4, "bands": [[-0.46, 0.12, 1.0, 0.1, 0.06], [0.03, 0.45, 1.0, 0.41, 0.35], [0.03, 0.57, 1.0, 0.73, 0.01], [0.17, 0.45, 1.0, 0.41, 0.35], [0.57, 1.26, 0.25, 0.73, 0.01], [0.64, 1.0, 0.5, 0.33, 0.37], [0.64, 1.26, 0.25, 0.33, 0.38], [1.5, 1.98, 0.0, 0.07, 0.07]]}, "dielectric-dependent r²SCAN hybrid": {"crystal's_gap": 2.0, "highest_filled_level": 0.9, "lowest_empty_level": 0.9, "has_gap": false, "sum_of_the_moments'_sizes_muB": 1.42}}, "structure_in_r²SCAN": {"about": "z is along the line, and y normal to {111}. The atoms nearest to a core are given as element, x, y and z in Å from its middle, and Löwdin charge in e (less the cell's mean). Atoms count as bonded within 1.2 times the crystal's bond, and like ones that share no unlike neighbour within 1.22 times their covalent radii's sum and 1.4 bonds (1.5 if both lack a neighbour). A core is named after the element of most of its oddly bonded atoms.", "cell_ang": [[15.19, -15.8, -0.82], [18.3, 15.8, 0.32], [0.0, 0.0, 6.42]], "P core": {"period_ang": 3.21, "in_6.42_ang_of_line": {"rings_of_3_4_5_or_7_atoms": {"5": 8, "7": 4}, "atoms_without_their_four_usual_neighbours": {"B bonded to 1 B and 3 P": 4, "P bonded to 3 B": 2, "P bonded to 3 B and 1 P": 4}}, "shortest_and_longest_bonds_ang": {"B–P": [1.88, 2.15], "P–P": [2.14, 2.14], "B–B": [1.82, 1.82]}, "least_and_greatest_bond_angle_deg": [86, 150], "least_and_greatest_Voronoi_volume_percent_over_the_crystal's": [-8.3, 17.1], "electron's_potential_energy_around_it_over_the_far_atoms'_eV": 0.15, "atoms": ["B -0.20 0.14 3.81 -0.51", "B -0.20 0.14 0.61 -0.51", "P 0.11 -0.97 2.21 0.59", "P 0.11 -0.97 5.41 0.59", "B 1.38 1.03 4.06 -0.58", "B 1.38 1.03 0.86 -0.58", "P -2.24 0.17 3.60 0.59", "P -2.24 0.17 0.39 0.59", "P 2.33 0.43 2.46 0.67", "P 2.33 0.43 5.67 0.67", "B 1.96 -1.48 2.34 -0.67", "B 1.96 -1.48 5.55 -0.67", "P -1.40 -2.49 2.11 0.53", "P -1.40 -2.49 5.31 0.53", "B -2.34 -1.84 3.68 -0.63", "B -2.34 -1.84 0.47 -0.63", "P -0.99 2.92 2.91 0.44", "P -0.99 2.93 6.12 0.44", "P 1.62 2.92 4.28 0.69", "P 1.62 2.92 1.07 0.69", "B -3.25 0.82 5.11 -0.59", "B -3.25 0.82 1.90 -0.59", "P 2.63 -2.33 3.95 0.62", "P 2.63 -2.33 0.74 0.62", "B 0.78 3.58 2.73 -0.68", "B 0.78 3.58 5.94 -0.68"]}, "B core": {"period_ang": 3.21, "in_6.42_ang_of_line": {"rings_of_3_4_5_or_7_atoms": {"5": 8, "7": 4}, "atoms_without_their_four_usual_neighbours": {"B bonded to 1 B and 3 P": 4, "B bonded to 3 P": 2, "P bonded to 3 B and 1 P": 4}}, "shortest_and_longest_bonds_ang": {"B–P": [1.86, 2.14], "P–P": [2.21, 2.21], "B–B": [1.74, 1.74]}, "least_and_greatest_bond_angle_deg": [84, 144], "least_and_greatest_Voronoi_volume_percent_over_the_crystal's": [-8.6, 19.0], "electron's_potential_energy_around_it_over_the_far_atoms'_eV": 0.17, "atoms": ["P -0.10 0.59 2.59 0.50", "P -0.10 0.59 5.80 0.50", "B -0.43 1.72 4.19 -0.53", "B -0.43 1.72 0.99 -0.53", "B 1.88 0.41 2.82 -0.59", "B 1.88 0.41 6.03 -0.59", "P -1.99 -0.54 2.34 0.60", "P -1.99 -0.54 5.55 0.60", "B 0.51 -2.51 3.46 -0.61", "B 0.51 -2.51 0.25 -0.61", "B -2.81 0.17 3.96 -0.67", "B -2.81 0.17 0.75 -0.67", "P 2.83 -0.27 1.30 0.63", "P 2.83 -0.27 4.50 0.63", "B 0.82 2.92 4.31 -0.56", "B 0.82 2.92 1.10 -0.56", "P 1.86 2.42 5.96 0.67", "P 1.86 2.42 2.75 0.67", "P -2.34 2.05 4.07 0.66", "P -2.34 2.05 0.86 0.66", "B -2.13 -2.41 2.11 -0.70", "B -2.13 -2.41 5.32 -0.70", "P 1.40 -2.94 5.03 0.71", "P 1.40 -2.94 1.83 0.71", "P -1.26 -3.04 0.45 0.72", "P -1.26 -3.04 3.66 0.72"]}}, "notes_on_the_results": {"doubts": ["In r²SCAN this cell has little or no gap, so its energy and structure may depend on the few k-points along the line, and a hybrid's gap or moments there can be false.", "A core is split or spread over 6 Å, so its parts lie nearer to the other dislocation than its middle does, and its energy depends on this cell more than a compact one's.", "The DFT code warned of excitonic_instability in HSE06 and the dielectric-dependent r²SCAN hybrid.", "The DFT code warned of unstable_filling in HSE06 and the dielectric-dependent r²SCAN hybrid."]}, "run_times": ["r²SCAN relaxations of a clean dipole's atoms and cell, in the DFT code, 4 runs (288 atoms): 1,146 to 2,821 s each on 8 vCPUs (AMD EPYC).", "r²SCAN band edges of a clean dipole, in the DFT code, 2 runs (288 atoms): 58 to 67 s each on 16 vCPUs (AMD EPYC).", "r²SCAN band edges of a clean dipole, in the DFT code (288 atoms): 52 s on one H100.", "r²SCAN single point of a clean dipole, with a search for lower electronic states, in the DFT code (288 atoms): 409 s on 16 vCPUs (AMD EPYC).", "HSE06 single point of a clean dipole, with a search for lower electronic states, in the DFT code (288 atoms): 37 s on one H100.", "dielectric-dependent r²SCAN hybrid single point of a clean dipole, with a search for lower electronic states, in the DFT code (288 atoms): 38 s on one H200.", "a search for other forms of the cores, with the learned potential PET-MAD, 2 runs (288 atoms): 448 to 595 s each on 16 vCPUs (AMD EPYC, Intel Xeon).", "r²SCAN single point of the perfect supercell, with a search for lower electronic states, in the DFT code (288 atoms): 88 s on 16 vCPUs (AMD EPYC).", "HSE06 single point of the perfect supercell, with a search for lower electronic states, in the DFT code (288 atoms): 17 s on one H200.", "dielectric-dependent r²SCAN hybrid single point of the perfect supercell, with a search for lower electronic states, in the DFT code (288 atoms): 36 s on one H100."]}